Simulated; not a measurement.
{"series": "Wet etching of SiH₂(GeH₃)–GeH₃ by water", "what_changes": "the number of explicit waters", "about": "These values are gathered from the members' own records, and the series may have further members that aren't given here. A pair of members is compared in the methods that have both. The methods disagree on it if two put it in opposite orders, each by more than any stated margin, and it's otherwise too close to tell if one is within that margin. Signs are counted likewise. A percentage is null where the mean size is within the margin. Agreement between methods doesn't show that they're right.", "quantities": [{"quantity": "the free-energy barrier at 25 °C, in kJ/mol, as the largest rise from the separate reactants, their complex or an intermediate", "methods_and_checks": ["Each cluster is a free molecule, whose name gives the bond that breaks after a dash, or as atoms 1 and 2 of its SMILES, and one step's rate isn't a film's etch rate. The functionals' values are def2-TZVPD single points by PySCF 2.15.1, in SMD water unless another continuum is named, on B3LYP-D4's structures, which a learned potential proposed, and with B3LYP-D4's vibrations. Any CCSD(T) is Psi4 1.11's DLPNO, with MP2's correction to the basis limit and ωB97M-V's solvation. The separate reactants are the cluster alone, and the etchant with its waters, each at 1 mol/L but for water, which is pure. Every method's barrier is along the path whose top is the lowest found by ωB97M-V, though it may start from a minimum beside that path, and every method's highest free energy is on that same path, which needn't be the lowest by the other methods. These calculations missed their check against measurements. ωB97M-V's barriers are 13 kJ/mol (17%) off on average for molecules in water, and order 49 of 53 clearly different pairs rightly, but its differences are about as far off as the measured ones are large. Against films' etch rates it's 27 kJ/mol (30%) off for Si, Ge and their compounds, and 44 (54%) too low for metals' oxides. It orders only 24 of 35 clear pairs of films rightly, and wrongly makes nitride faster than silica in dilute HF, and Ge slower than Si in H₂O₂."], "members": [{"member": "no further water molecules", "note": "Direct.", "ωB97M-V": 161.1, "PBE0-D3(BJ)": 163.7, "r²SCAN-D4": 160.3, "LC-ωPBE-D3(BJ)": 180.4, "CCSD(T)": 171.9, "ωB97M-V in C-PCM": 163.3}, {"member": "1 further water molecule", "note": "Direct.", "ωB97M-V": 142.5, "PBE0-D3(BJ)": 141.6, "r²SCAN-D4": 136.5, "LC-ωPBE-D3(BJ)": 158.5, "CCSD(T)": 153.9, "ωB97M-V in C-PCM": 143.4}, {"member": "2 further water molecules", "note": "Direct. Its record lists a doubt.", "ωB97M-V": 126.7, "PBE0-D3(BJ)": 132.9, "r²SCAN-D4": 125.9, "LC-ωPBE-D3(BJ)": 147.0, "ωB97M-V in C-PCM": 146.1}, {"member": "3 further water molecules", "note": "Associative.", "ωB97M-V": 115.2, "PBE0-D3(BJ)": 113.0, "r²SCAN-D4": 108.4, "LC-ωPBE-D3(BJ)": 126.6, "CCSD(T)": 131.0, "ωB97M-V in C-PCM": 130.0}, {"member": "4 further water molecules", "note": "Direct.", "ωB97M-V": 119.2, "PBE0-D3(BJ)": 123.9, "r²SCAN-D4": 115.8, "LC-ωPBE-D3(BJ)": 138.0, "ωB97M-V in C-PCM": 130.6}, {"member": "6 further water molecules", "note": "Associative.", "ωB97M-V": 102.1, "PBE0-D3(BJ)": 100.3, "r²SCAN-D4": 97.3, "LC-ωPBE-D3(BJ)": 115.4, "ωB97M-V in C-PCM": 112.9}], "agreement": {"margin": 4.0, "all methods": {"on_each_member's_sign": {"agree": 6, "disagree": 0}, "on_each_pair's_order": {"agree": 13, "disagree": 0, "too_close_to_tell": 2}}, "PBE0-D3(BJ) against ωB97M-V": {"on_each_member's_sign": {"agree": 6, "disagree": 0}, "on_each_pair's_order": {"agree": 14, "disagree": 0, "too_close_to_tell": 1}, "mean_difference": 1.43, "mean_absolute_difference_as_percent_of_the_mean_size": 2.4, "mean_absolute_difference_in_changes_between_members_as_percent_of_their_mean_size": 16.9}, "r²SCAN-D4 against ωB97M-V": {"on_each_member's_sign": {"agree": 6, "disagree": 0}, "on_each_pair's_order": {"agree": 14, "disagree": 0, "too_close_to_tell": 1}, "mean_difference": -3.77, "mean_absolute_difference_as_percent_of_the_mean_size": 2.9, "mean_absolute_difference_in_changes_between_members_as_percent_of_their_mean_size": 12.2}, "LC-ωPBE-D3(BJ) against ωB97M-V": {"on_each_member's_sign": {"agree": 6, "disagree": 0}, "on_each_pair's_order": {"agree": 14, "disagree": 0, "too_close_to_tell": 1}, "mean_difference": 16.5, "mean_absolute_difference_as_percent_of_the_mean_size": 12.9, "mean_absolute_difference_in_changes_between_members_as_percent_of_their_mean_size": 17.0}, "ωB97M-V in C-PCM against ωB97M-V": {"on_each_member's_sign": {"agree": 6, "disagree": 0}, "on_each_pair's_order": {"agree": 13, "disagree": 0, "too_close_to_tell": 2}, "mean_difference": 9.92, "mean_absolute_difference_as_percent_of_the_mean_size": 7.8, "mean_absolute_difference_in_changes_between_members_as_percent_of_their_mean_size": 34.1}, "CCSD(T) against ωB97M-V": {"on_each_member's_sign": {"agree": 3, "disagree": 0}, "on_each_pair's_order": {"agree": 3, "disagree": 0}, "mean_difference": 12.7, "mean_absolute_difference_as_percent_of_the_mean_size": 9.1, "mean_absolute_difference_in_changes_between_members_as_percent_of_their_mean_size": 10.9}}}, {"quantity": "the path's highest free energy above the separate reactants at 25 °C, in kJ/mol", "methods_and_checks": ["Each cluster is a free molecule, whose name gives the bond that breaks after a dash, or as atoms 1 and 2 of its SMILES, and one step's rate isn't a film's etch rate. The functionals' values are def2-TZVPD single points by PySCF 2.15.1, in SMD water unless another continuum is named, on B3LYP-D4's structures, which a learned potential proposed, and with B3LYP-D4's vibrations. Any CCSD(T) is Psi4 1.11's DLPNO, with MP2's correction to the basis limit and ωB97M-V's solvation. The separate reactants are the cluster alone, and the etchant with its waters, each at 1 mol/L but for water, which is pure. Every method's barrier is along the path whose top is the lowest found by ωB97M-V, though it may start from a minimum beside that path, and every method's highest free energy is on that same path, which needn't be the lowest by the other methods. These calculations missed their check against measurements. ωB97M-V's barriers are 13 kJ/mol (17%) off on average for molecules in water, and order 49 of 53 clearly different pairs rightly, but its differences are about as far off as the measured ones are large. Against films' etch rates it's 27 kJ/mol (30%) off for Si, Ge and their compounds, and 44 (54%) too low for metals' oxides. It orders only 24 of 35 clear pairs of films rightly, and wrongly makes nitride faster than silica in dilute HF, and Ge slower than Si in H₂O₂."], "members": [{"member": "no further water molecules", "ωB97M-V": 161.1, "PBE0-D3(BJ)": 163.7, "r²SCAN-D4": 160.3, "LC-ωPBE-D3(BJ)": 180.4, "CCSD(T)": 171.9, "ωB97M-V in C-PCM": 163.3}, {"member": "1 further water molecule", "ωB97M-V": 142.5, "PBE0-D3(BJ)": 141.6, "r²SCAN-D4": 136.5, "LC-ωPBE-D3(BJ)": 158.5, "CCSD(T)": 153.9, "ωB97M-V in C-PCM": 143.4}, {"member": "2 further water molecules", "ωB97M-V": 126.7, "PBE0-D3(BJ)": 132.9, "r²SCAN-D4": 125.9, "LC-ωPBE-D3(BJ)": 147.0, "ωB97M-V in C-PCM": 146.1}, {"member": "3 further water molecules", "ωB97M-V": 115.2, "PBE0-D3(BJ)": 113.0, "r²SCAN-D4": 108.4, "LC-ωPBE-D3(BJ)": 126.6, "CCSD(T)": 131.0, "ωB97M-V in C-PCM": 130.0}, {"member": "4 further water molecules", "ωB97M-V": 119.2, "PBE0-D3(BJ)": 123.9, "r²SCAN-D4": 115.8, "LC-ωPBE-D3(BJ)": 138.0, "ωB97M-V in C-PCM": 130.6}, {"member": "6 further water molecules", "ωB97M-V": 102.1, "PBE0-D3(BJ)": 100.3, "r²SCAN-D4": 97.3, "LC-ωPBE-D3(BJ)": 115.4, "ωB97M-V in C-PCM": 112.9}], "agreement": {"margin": 4.0, "all methods": {"on_each_member's_sign": {"agree": 6, "disagree": 0}, "on_each_pair's_order": {"agree": 13, "disagree": 0, "too_close_to_tell": 2}}, "PBE0-D3(BJ) against ωB97M-V": {"on_each_member's_sign": {"agree": 6, "disagree": 0}, "on_each_pair's_order": {"agree": 14, "disagree": 0, "too_close_to_tell": 1}, "mean_difference": 1.43, "mean_absolute_difference_as_percent_of_the_mean_size": 2.4, "mean_absolute_difference_in_changes_between_members_as_percent_of_their_mean_size": 16.9}, "r²SCAN-D4 against ωB97M-V": {"on_each_member's_sign": {"agree": 6, "disagree": 0}, "on_each_pair's_order": {"agree": 14, "disagree": 0, "too_close_to_tell": 1}, "mean_difference": -3.77, "mean_absolute_difference_as_percent_of_the_mean_size": 2.9, "mean_absolute_difference_in_changes_between_members_as_percent_of_their_mean_size": 12.2}, "LC-ωPBE-D3(BJ) against ωB97M-V": {"on_each_member's_sign": {"agree": 6, "disagree": 0}, "on_each_pair's_order": {"agree": 14, "disagree": 0, "too_close_to_tell": 1}, "mean_difference": 16.5, "mean_absolute_difference_as_percent_of_the_mean_size": 12.9, "mean_absolute_difference_in_changes_between_members_as_percent_of_their_mean_size": 17.0}, "ωB97M-V in C-PCM against ωB97M-V": {"on_each_member's_sign": {"agree": 6, "disagree": 0}, "on_each_pair's_order": {"agree": 13, "disagree": 0, "too_close_to_tell": 2}, "mean_difference": 9.92, "mean_absolute_difference_as_percent_of_the_mean_size": 7.8, "mean_absolute_difference_in_changes_between_members_as_percent_of_their_mean_size": 34.1}, "CCSD(T) against ωB97M-V": {"on_each_member's_sign": {"agree": 3, "disagree": 0}, "on_each_pair's_order": {"agree": 3, "disagree": 0}, "mean_difference": 12.7, "mean_absolute_difference_as_percent_of_the_mean_size": 9.1, "mean_absolute_difference_in_changes_between_members_as_percent_of_their_mean_size": 10.9}}}]}